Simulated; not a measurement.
{"series": "added HX (3.1 per nm², or 2/3 for each (1×1) cell of the unreconstructed face), on hydroxylated rutile SnO₂(110), with 4.7 terminal OH and 4.7 bridging OH per nm²", "what_changes": "the halogen X", "about": "These values are gathered from the members' own records, and the series may have further members that aren't given here. A pair of members is compared in the methods that have both. The methods disagree on it if two put it in opposite orders, each by more than any stated margin, and it's otherwise too close to tell if one is within that margin. Signs are counted likewise. A percentage is null where the mean size is within the margin. Agreement between methods doesn't show that they're right.", "quantities": [{"quantity": "the mean energy of HX(g) → HX(surface, split or whole), in eV", "methods_and_checks": ["r²SCAN+rVV10, on the lowest structures that a search on learned potentials and DFT's relaxations found. A mean or a change counts from the starting surface. RPBE, rev-vdW-DF2 and HSE06 are single points on the r²SCAN+rVV10 structures and lattice, and of those only rev-vdW-DF2 has dispersion. The cell keeps the untreated lattice, so a modified layer can be strained. Energies have no zero-point, thermal or spin–orbit terms, and none is a barrier. These values haven't been checked against measurements."], "members": [{"member": "F", "note": "The added atoms lie on the surface, and break none of its back bonds. Still whole: 0 of the 4 HF. Formed, and still on the surface: 4 H₂O.", "r²SCAN+rVV10": -1.06, "RPBE": -0.72, "rev-vdW-DF2": -0.92, "HSE06": -0.93}, {"member": "Cl", "note": "The added atoms lie on the surface, and break none of its back bonds. Still whole: 0 of the 4 HCl. Formed, and still on the surface: 5 H₂O (2 bonded to an atom of the surface).", "r²SCAN+rVV10": -1.09, "RPBE": -0.62, "rev-vdW-DF2": -0.98, "HSE06": -0.92}], "agreement": {"margin": 0.03, "all methods": {"on_each_member's_sign": {"agree": 2, "disagree": 0}, "on_each_pair's_order": {"agree": 0, "disagree": 1}}, "RPBE against r²SCAN+rVV10": {"on_each_member's_sign": {"agree": 2, "disagree": 0}, "on_each_pair's_order": {"agree": 0, "disagree": 0, "too_close_to_tell": 1}, "mean_difference": 0.405, "mean_absolute_difference_as_percent_of_the_mean_size": 37.7, "mean_absolute_difference_in_changes_between_members_as_percent_of_their_mean_size": 433.3}, "rev-vdW-DF2 against r²SCAN+rVV10": {"on_each_member's_sign": {"agree": 2, "disagree": 0}, "on_each_pair's_order": {"agree": 0, "disagree": 0, "too_close_to_tell": 1}, "mean_difference": 0.125, "mean_absolute_difference_as_percent_of_the_mean_size": 11.6, "mean_absolute_difference_in_changes_between_members_as_percent_of_their_mean_size": 100.0}, "HSE06 against r²SCAN+rVV10": {"on_each_member's_sign": {"agree": 2, "disagree": 0}, "on_each_pair's_order": {"agree": 0, "disagree": 0, "too_close_to_tell": 1}, "mean_difference": 0.15, "mean_absolute_difference_as_percent_of_the_mean_size": 14.0, "mean_absolute_difference_in_changes_between_members_as_percent_of_their_mean_size": 133.3}}}, {"quantity": "the rise of the vacuum level over the slab's inside, in eV", "methods_and_checks": ["r²SCAN+rVV10, on the lowest structures that a search on learned potentials and DFT's relaxations found. A mean or a change counts from the starting surface. RPBE, rev-vdW-DF2 and HSE06 are single points on the r²SCAN+rVV10 structures and lattice, and of those only rev-vdW-DF2 has dispersion. The cell keeps the untreated lattice, so a modified layer can be strained. Energies have no zero-point, thermal or spin–orbit terms, and none is a barrier. These values haven't been checked against measurements."], "members": [{"member": "F", "r²SCAN+rVV10": -0.09, "RPBE": -0.08, "rev-vdW-DF2": -0.09, "HSE06": -0.06}, {"member": "Cl", "r²SCAN+rVV10": 0.47, "RPBE": 0.48, "rev-vdW-DF2": 0.43, "HSE06": 0.5}], "agreement": {"margin": 0.03, "all methods": {"on_each_member's_sign": {"agree": 2, "disagree": 0}, "on_each_pair's_order": {"agree": 1, "disagree": 0}}, "RPBE against r²SCAN+rVV10": {"on_each_member's_sign": {"agree": 2, "disagree": 0}, "on_each_pair's_order": {"agree": 1, "disagree": 0}, "mean_difference": 0.01, "mean_absolute_difference_as_percent_of_the_mean_size": 3.6, "mean_absolute_difference_in_changes_between_members_as_percent_of_their_mean_size": 0.0}, "rev-vdW-DF2 against r²SCAN+rVV10": {"on_each_member's_sign": {"agree": 2, "disagree": 0}, "on_each_pair's_order": {"agree": 1, "disagree": 0}, "mean_difference": -0.02, "mean_absolute_difference_as_percent_of_the_mean_size": 7.1, "mean_absolute_difference_in_changes_between_members_as_percent_of_their_mean_size": 7.1}, "HSE06 against r²SCAN+rVV10": {"on_each_member's_sign": {"agree": 2, "disagree": 0}, "on_each_pair's_order": {"agree": 1, "disagree": 0}, "mean_difference": 0.03, "mean_absolute_difference_as_percent_of_the_mean_size": 10.7, "mean_absolute_difference_in_changes_between_members_as_percent_of_their_mean_size": 0.0}}}, {"quantity": "the energy to take off H₂O(g), in eV", "methods_and_checks": ["r²SCAN+rVV10. Each value is one local removal from the lowest structure that a search found, with ligands from within 5 Å. What stays behind was only relaxed, so a value is an upper bound, and can jump by several eV between members with the atom that was within reach and how well its hole heals. All the methods share those structures, so their agreement doesn't make such a jump a trend in etching. None has been checked against a measurement. RPBE, rev-vdW-DF2 and HSE06 are single points on the r²SCAN+rVV10 structures and lattice, and of those only rev-vdW-DF2 has dispersion. The cell keeps the untreated lattice, so a modified layer can be strained. Energies have no zero-point, thermal or spin–orbit terms, and none is a barrier."], "members": [{"member": "F", "note": "Bonds cut: none. It had 2 of its 2 ligands already.", "r²SCAN+rVV10": 0.86, "RPBE": 0.42, "rev-vdW-DF2": 0.77, "HSE06": 0.69}, {"member": "Cl", "note": "Bonds cut: none. It had 2 of its 2 ligands already.", "r²SCAN+rVV10": 0.85, "RPBE": 0.41, "rev-vdW-DF2": 0.77, "HSE06": 0.65}], "agreement": {"margin": 0.03, "all methods": {"on_each_member's_sign": {"agree": 2, "disagree": 0}, "on_each_pair's_order": {"agree": 0, "disagree": 0, "too_close_to_tell": 1}}, "RPBE against r²SCAN+rVV10": {"on_each_member's_sign": {"agree": 2, "disagree": 0}, "on_each_pair's_order": {"agree": 0, "disagree": 0, "too_close_to_tell": 1}, "mean_difference": -0.44, "mean_absolute_difference_as_percent_of_the_mean_size": 51.5, "mean_absolute_difference_in_changes_between_members_as_percent_of_their_mean_size": null}, "rev-vdW-DF2 against r²SCAN+rVV10": {"on_each_member's_sign": {"agree": 2, "disagree": 0}, "on_each_pair's_order": {"agree": 0, "disagree": 0, "too_close_to_tell": 1}, "mean_difference": -0.085, "mean_absolute_difference_as_percent_of_the_mean_size": 9.9, "mean_absolute_difference_in_changes_between_members_as_percent_of_their_mean_size": null}, "HSE06 against r²SCAN+rVV10": {"on_each_member's_sign": {"agree": 2, "disagree": 0}, "on_each_pair's_order": {"agree": 0, "disagree": 0, "too_close_to_tell": 1}, "mean_difference": -0.185, "mean_absolute_difference_as_percent_of_the_mean_size": 21.6, "mean_absolute_difference_in_changes_between_members_as_percent_of_their_mean_size": null}}}]}